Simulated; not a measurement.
{"subject": "Diffusion of Al as an interstitial, or on a site beside an interstitial Si atom, at charge +1, along the Σ13 (510)[001] symmetric tilt boundary of Si (diamond)", "series": ["Interstitials diffusing along the Σ13 (510)[001] symmetric tilt boundary of Si (diamond), in which the moving element or its charge changes", "Diffusion of Al as an interstitial, or on a site beside an interstitial Si atom, at charge +1, along grain boundaries of Si (diamond), in which the boundary changes"], "method": "Plane-wave PAW r²SCAN, at a cutoff of 300 eV, with no spin–orbit coupling, zero-point energy, tunnelling or entropy. The periodic cell has 232 sites and one defect, 10.9 Å from its images. Its size is fixed, as are the atoms at its second boundary, 15.7 Å away. The perfect crystal's cell has 216 sites, and meshes that are about as dense. A learned potential proposed the defect's forms and the hops between them, some of several atoms at once, within about 4.5 Å of the boundary. An optimiser of ours then relaxed on r²SCAN's forces the forms that might be lowest, and the forms and saddles of the lowest routes, aiming at 0.03 eV/Å, on 4 k-points and with a Gaussian smearing of 0.01 eV. Those runs had no spin. Hops in which atoms pass from site to site in a ring round the cell were left out. Each relaxed hop was traced from end to end, in steps that move no atom by more than about 0.7 Å, so a short one may have no points but its ends and its top. No frequencies were calculated. Each energy is a single point on 4 k-points, with a search for lower electronic states, extrapolated from a smearing of 0.01 eV. In the hybrids that search is the program's lighter one. The other methods are such single points on r²SCAN's deciding structures, on 4 k-points, scaled to their own volume of Si: HSE06 (300 eV, lengths × 0.999), DD-PBE0 (300 eV, lengths × 1.0024) and PBEsol (300 eV, lengths × 0.9978). Lengths, charges and moments are r²SCAN's. DD-PBE0 is a dielectric-dependent hybrid, whose share of exact exchange, 0.085, is one over r²SCAN's electronic permittivity of the host. The cell's charge is fixed, on a uniform background, with no correction for its images. Levels are means over the k-points, counted from the perfect crystal's valence edge. One with little share near the defect is the host's. The cell's charge bends the bands, and so shifts them by tenths of an eV or more. A route is a chain of hops that carries Al on without end, at least partly along the named direction, and its migration barrier is its highest point over that defect's lowest form. A guest and its vacancy or extra atom travel together, within about half the cell's width, so routes on which they part are left out. Each migration barrier counts from the lowest state in its own cell, so where the boundary binds the mover it can have a higher one than the crystal and still carry more.", "known_errors": "In random cases with a gap, a second search, twice as hard and on another potential, changed the easiest direction's value by 0.14 eV on average (10% of the mean value), and by over 0.1 eV in 2 of 12, and the other direction's by 0.05 eV on average (3% of the mean value), and by over 0.1 eV in 1 of 10. In tests, mostly of metals' grain boundaries, a new search in a cell of about twice the area changed the easiest direction's value by 0.15 eV on average (8% of the mean value), and by over 0.1 eV in 7 of 12, and the other direction's by 0.13 eV on average (6% of the mean value), and by over 0.1 eV in 3 of 11. One ordered boundary or interface at 0 K isn't a real one, which is more disordered and has many routes.", "lab_check": "Too few measurements could be compared to pass or fail our migration barriers in semiconductors. The mean error of r²SCAN was 1.39 eV for 5 activation energies of guests in polycrystalline Si, two of them of one guest (51% of their size, with 4 of ours too low). A dopant's measured one includes the cost of forming the defect that carries it, which a migration barrier doesn't. Counted instead from the dopant on its site, as we did only afterwards, As's two values are 30 and 33% too low.", "clean_boundary": {"method": "r²SCAN", "crystal": "diamond", "sigma": 13, "disorientation_deg": 22.62, "energy_J_m2": 0.705, "excess_volume_A": 0.25, "work_of_separation_J_m2": 2.79, "roomiest_hole_radius_A": 2.68, "roomiest_hole_radius_in_the_bulk_A": 2.36, "repeat_in_coincidence_cells": 1, "found_by": "A search of 2,244 trials on interatomic potentials, ranked by the learned PET-MAD, varied the grains' slide, the boundary's number of atoms and its repeat, at the crystal's composition. r²SCAN relaxed the lowest candidates, and this is the lowest of those that ended soundly, or the simplest that ties with it. Another form lies within 3% of its energy.", "parted_faces": "That work of separation is to the faces that its cut leaves. "}, "gap_of_the_perfect_crystal_eV": {"r²SCAN": 0.77, "HSE06": 1.13, "DD-PBE0": 0.99, "PBEsol": 0.47}, "doubts": ["Some of these results are doubtful; see the notes after them."], "in_the_perfect_crystal": [{"defect": "Al as an interstitial, or on a site beside an interstitial Si atom", "searched": {"PET-MAD": {"starts": 78, "forms": 3, "paths": 33}, "r²SCAN": {"forms": 3, "paths": 1, "further_tops_looked_at": 1}}, "forms": [{"form": "A", "Al": {"neighbours_A": {"Si": [2.48, 2.48, 2.48, 2.48, 2.76, 2.76, 2.76, 2.76, 2.77, 2.77]}, "next_atom_beyond_those_A": 4.53, "Voronoi_volume_A3": 15.8, "from_the_nearest_Si_site_A": 2.35, "Bader_charge_e": 1.63}, "levels": {"r²SCAN": {"highest_filled": {"eV": 0.26, "share_near_the_defect": 0.41}, "lowest_empty": {"eV": 0.91, "share_near_the_defect": 0.12}}, "HSE06": {"highest_filled": {"eV": 0.42, "share_near_the_defect": 0.43}, "lowest_empty": {"eV": 1.27, "share_near_the_defect": 0.12}}}, "over_the_lowest_form_eV": {"r²SCAN": 0.0}}, {"form": "B", "Al": {"neighbours_A": {"Si": [2.35, 2.37, 2.56, 2.56, 2.56]}, "next_atom_beyond_those_A": 3.67, "Voronoi_volume_A3": 21.0, "from_the_nearest_Si_site_A": 0.33, "Bader_charge_e": 1.9}, "Si_atom_farthest_off_a_site": {"neighbours_A": {"Al": [2.37], "Si": [2.58, 2.58, 2.58, 2.59, 2.59, 2.59, 2.96, 2.96, 2.96]}, "next_atom_beyond_those_A": 4.36, "Voronoi_volume_A3": 16.0, "from_the_nearest_Si_site_A": 2.03}, "Al_to_that_A": 2.37, "host_atoms_well_off_their_sites": 1, "levels": {"r²SCAN": {"highest_filled": {"eV": -0.17, "share_near_the_defect": 0.05}, "lowest_empty": {"eV": 0.88, "share_near_the_defect": 0.19}}}, "over_the_lowest_form_eV": {"r²SCAN": 0.49}}], "main_hops": [{"hop": 1, "between_forms": ["A", "B"], "atoms_that_move_A": [["Al", 2.27], ["Si", 2.0]], "Al_at_the_top": {"neighbours_A": {"Si": [2.4, 2.51, 2.62, 2.71, 2.71, 2.72, 2.72, 2.98, 2.98]}, "next_atom_beyond_those_A": 3.27, "Voronoi_volume_A3": 17.6, "moment_muB": 0.15}, "levels": {"r²SCAN": {"highest_filled": {"eV": 0.17, "share_near_the_defect": 0.51}, "lowest_empty": {"eV": 0.54, "share_near_the_defect": 0.55}}, "HSE06": {"highest_filled": {"eV": 0.34, "share_near_the_defect": 0.54}, "lowest_empty": {"eV": 0.84, "share_near_the_defect": 0.57}}}, "top_over_its_two_ends_eV": {"r²SCAN": [1.21, 0.71]}, "top_over_the_lowest_form_eV": {"r²SCAN": 1.21}}], "lowest_route_in_any_direction": {"hops_in_a_repeat": 2, "repeat_A": 3.85, "highest_hop": 1, "migration_barrier_eV": {"r²SCAN": 1.21, "HSE06": 1.22, "DD-PBE0": 1.2, "PBEsol": 1.17}}}], "at_the_boundary": [{"defect": "Al as an interstitial, or on a site beside an interstitial Si atom", "searched": {"PET-MAD": {"starts": 269, "forms": 90, "paths": 339}, "r²SCAN": {"forms": 24, "paths": 19, "further_tops_looked_at": 64}}, "forms": [{"form": "A", "Al": {"height_A": 1.09, "neighbours_A": {"Si": [2.67, 2.69, 2.73, 2.77, 2.78, 2.82, 2.83, 2.88, 3.04, 3.12]}, "next_atom_beyond_those_A": 3.37, "Voronoi_volume_A3": 18.9, "from_the_nearest_Si_site_A": 2.62}, "levels": {"r²SCAN": {"highest_filled": {"eV": -0.27, "share_near_the_defect": 0.37}, "lowest_empty": {"eV": 0.78, "share_near_the_defect": 0.26}}, "HSE06": {"highest_filled": {"eV": -0.22, "share_near_the_defect": 0.4}, "lowest_empty": {"eV": 1.12, "share_near_the_defect": 0.27}}}, "over_the_lowest_form_eV": {"r²SCAN": 0.0}}, {"form": "B", "Al": {"height_A": 1.12, "neighbours_A": {"Si": [2.54, 2.6, 2.67, 2.68, 2.76, 2.86, 2.91, 2.96, 3.06]}, "next_atom_beyond_those_A": 3.34, "Voronoi_volume_A3": 18.5, "from_the_nearest_Si_site_A": 2.39}, "levels": {"r²SCAN": {"highest_filled": {"eV": -0.25, "share_near_the_defect": 0.32}, "lowest_empty": {"eV": 0.76, "share_near_the_defect": 0.28}}}, "over_the_lowest_form_eV": {"r²SCAN": 0.22}}, {"form": "C", "Al": {"height_A": 2.24, "neighbours_A": {"Si": [2.61, 2.62, 2.73, 2.74, 2.75, 2.77, 2.85, 2.86, 2.88, 3.04, 3.38]}, "next_atom_beyond_those_A": 3.93, "Voronoi_volume_A3": 18.7, "from_the_nearest_Si_site_A": 2.5}, "levels": {"r²SCAN": {"highest_filled": {"eV": -0.09, "share_near_the_defect": 0.41}, "lowest_empty": {"eV": 0.74, "share_near_the_defect": 0.32}}}, "over_the_lowest_form_eV": {"r²SCAN": 0.34}}, {"form": "D", "Al": {"height_A": 0.01, "neighbours_A": {"Si": [2.44, 2.52, 2.54, 2.55, 2.85, 2.94, 2.97]}, "next_atom_beyond_those_A": 3.72, "Voronoi_volume_A3": 21.0, "from_the_nearest_Si_site_A": 1.19}, "Si_atom_farthest_off_a_site": {"height_A": 0.79, "neighbours_A": {"Si": [2.34, 2.45, 2.53, 2.84], "Al": [2.54]}, "next_atom_beyond_those_A": 3.23, "Voronoi_volume_A3": 19.8, "from_the_nearest_Si_site_A": 1.74}, "Al_to_that_A": 2.54, "host_atoms_well_off_their_sites": 1, "levels": {"r²SCAN": {"highest_filled": {"eV": -0.35, "share_near_the_defect": 0.24}, "lowest_empty": {"eV": 0.61, "share_near_the_defect": 0.37}}}, "over_the_lowest_form_eV": {"r²SCAN": 0.41}}, {"form": "E", "Al": {"height_A": 0.05, "neighbours_A": {"Si": [2.39, 2.47, 2.68, 2.86, 2.89, 2.98]}, "next_atom_beyond_those_A": 3.08, "Voronoi_volume_A3": 22.1, "from_the_nearest_Si_site_A": 1.33}, "Si_atom_farthest_off_a_site": {"height_A": 1.79, "neighbours_A": {"Si": [2.36, 2.45, 2.49], "Al": [2.47]}, "next_atom_beyond_those_A": 3.13, "Voronoi_volume_A3": 19.5, "from_the_nearest_Si_site_A": 1.55}, "Al_to_that_A": 2.47, "host_atoms_well_off_their_sites": 1, "levels": {"r²SCAN": {"highest_filled": {"eV": -0.36, "share_near_the_defect": 0.26}, "lowest_empty": {"eV": 0.51, "share_near_the_defect": 0.44}}}, "over_the_lowest_form_eV": {"r²SCAN": 0.84}}], "main_hops": [{"hop": 1, "between_forms": ["B", "D"], "atoms_that_move_A": [["Al", 3.66], ["Si", 1.75]], "Al_at_the_top": {"height_A": 0.65, "neighbours_A": {"Si": [2.4, 2.44, 2.5, 2.54, 2.61, 2.64, 2.86]}, "next_atom_beyond_those_A": 3.04, "Voronoi_volume_A3": 17.1}, "levels": {"r²SCAN": {"highest_filled": {"eV": 0.14, "share_near_the_defect": 0.53}, "lowest_empty": {"eV": 0.69, "share_near_the_defect": 0.46}}, "HSE06": {"highest_filled": {"eV": 0.25, "share_near_the_defect": 0.56}, "lowest_empty": {"eV": 1.02, "share_near_the_defect": 0.48}}}, "top_over_its_two_ends_eV": {"r²SCAN": [1.08, 0.89]}, "top_over_the_lowest_form_eV": {"r²SCAN": 1.3}}, {"hop": 2, "between_forms": ["E", "C"], "atoms_that_move_A": [["Al", 3.3], ["Si", 1.66]], "Al_at_the_top": {"height_A": 0.31, "neighbours_A": {"Si": [2.37, 2.41, 2.56, 2.67, 2.72, 2.82]}, "next_atom_beyond_those_A": 3.07, "Voronoi_volume_A3": 19.0}, "levels": {"r²SCAN": {"highest_filled": {"eV": 0.06, "share_near_the_defect": 0.57}, "lowest_empty": {"eV": 0.52, "share_near_the_defect": 0.52}}, "HSE06": {"highest_filled": {"eV": 0.15, "share_near_the_defect": 0.6}, "lowest_empty": {"eV": 0.84, "share_near_the_defect": 0.53}}}, "top_over_its_two_ends_eV": {"r²SCAN": [0.58, 1.08]}, "top_over_the_lowest_form_eV": {"r²SCAN": 1.42}}], "lowest_route_along_[001]": {"hops_in_a_repeat": 8, "repeat_A": {"[001]": 5.44, "[1-50]": 0.0}, "highest_hop": 2, "migration_barrier_eV": {"r²SCAN": 1.42, "HSE06": 1.57, "DD-PBE0": 1.49, "PBEsol": 1.57}}, "lowest_route_along_[1-50]": {"hops_in_a_repeat": 8, "repeat_A": {"[001]": 0.0, "[1-50]": 13.88}, "highest_hop": 1, "migration_barrier_eV": {"r²SCAN": 1.3, "HSE06": 1.46, "DD-PBE0": 1.37, "PBEsol": 1.38}}}], "result": {"in the perfect crystal": {"migration_barrier_eV": {"r²SCAN": 1.21, "HSE06": 1.22, "DD-PBE0": 1.2, "PBEsol": 1.17}}, "along [001]": {"migration_barrier_eV": {"r²SCAN": 1.42, "HSE06": 1.57, "DD-PBE0": 1.49, "PBEsol": 1.57}}, "along [1-50]": {"migration_barrier_eV": {"r²SCAN": 1.3, "HSE06": 1.46, "DD-PBE0": 1.37, "PBEsol": 1.38}}, "easiest_direction_less_the_perfect_crystal_eV": {"r²SCAN": 0.1, "HSE06": 0.25, "DD-PBE0": 0.17, "PBEsol": 0.21}, "agreement": "The methods agree on the sign. In r²SCAN, HSE06, DD-PBE0 and PBEsol the migration barrier is higher along the boundary. They span 0.15 eV, or 60% of the largest. A charged cell gives no segregation energy, so this doesn't say whether the boundary carries more or less than the crystal. A barrier can be higher only because the defect is bound.", "log10_rates": {"about": "The common logarithm of (kT/h) exp(−E/kT), per second, with that migration barrier as E. The prefactor is assumed, and entropies and correlation are left out, so it may be off by a few powers of ten. It's for a defect that is already there.", "at_400_C": {"easiest direction": {"r²SCAN": 3.4, "HSE06": 2.2, "DD-PBE0": 2.9, "PBEsol": 2.8, "spread": 1.2}, "perfect crystal": {"r²SCAN": 4.1, "HSE06": 4.0, "DD-PBE0": 4.2, "PBEsol": 4.4, "spread": 0.4}}, "at_1000_C": {"easiest direction": {"r²SCAN": 8.3, "HSE06": 7.6, "DD-PBE0": 8.0, "PBEsol": 8.0, "spread": 0.7}, "perfect crystal": {"r²SCAN": 8.6, "HSE06": 8.6, "DD-PBE0": 8.7, "PBEsol": 8.8, "spread": 0.2}}}}, "structures": {"of": "Al as an interstitial, or on a site beside an interstitial Si atom, at the boundary, relaxed in r²SCAN", "cell_A": [[10.8885, 0.0, 0.0], [5.4442, 13.8801, 0.0], [0.0, 0.0, 31.4618]], "boundary_at_z_A": 15.73, "symbols": "Si Si Si Si Si Si Si Si Si Si Si Si Si Si Si Si Si Si Si Si Si Si Si Si Si Si Si Si Si Si Si Si Si Si Si Si Si Si Si Si Si Si Si Si Si Si Si Si Si Si Si Si Si Si Si Si Si Si Si Si Si Si Si Si Si Si Si Si Si Si Si Si Si Si Si Si Si Si Si Si Si Si Si Si Si Si Si Si Si Si Si Si Si Si Si Si Si Si Si Si Si Si Si Si Si Si Si Si Si Si Si Si Si Si Si Si Si Si Si Si Si Si Si Si Si Si Si Si Si Si Si Si Si Si Si Si Si Si Si Si Si Si Si Si Si Si Si Si Si Si Si Si Si Si Si Si Si Si Si Si Si Si Si Si Si Si Si Si Si Si Si Si Si Si Si Si Si Si Si Si Si Si Si Si Si Si Si Si Si Si Si Si Si Si Si Si Si Si Si Si Si Si Si Si Si Si Si Si Si Si Si Si Si Si Si Si Si Si Si Si Si Si Si Si Si Si Si Si Si Si Si Si Al", "lowest_form_A": [[5.05, 6.43, 0.22], [0.36, 10.15, 0.28], [4.03, 8.54, 0.52], [3.3, 4.96, 0.94], [0.46, 2.3, 1.01], [1.53, 6.3, 1.74], [2.56, 12.92, 1.99], [0.16, 5.98, 29.47], [1.19, 13.24, 29.72], [2.26, 9.24, 30.45], [4.87, 11.9, 30.52], [4.14, 1.6, 30.94], [2.37, 3.21, 31.18], [3.12, 13.37, 31.24], [10.49, 6.43, 0.22], [5.8, 10.15, 0.28], [9.47, 8.54, 0.52], [8.74, 4.96, 0.94], [5.91, 2.3, 1.01], [6.97, 6.3, 1.74], [8.01, 12.92, 1.99], [5.6, 5.98, 29.47], [6.64, 13.24, 29.72], [7.7, 9.24, 30.45], [10.32, 11.9, 30.52], [9.58, 1.6, 30.94], [7.81, 3.21, 31.18], [8.56, 13.37, 31.24], [0.87, 11.19, 2.31], [4.55, 3.7, 2.41], [2.96, 8.02, 2.61], [1.58, 1.04, 2.75], [4.43, 12.28, 3.32], [0.37, 5.3, 3.49], [1.79, 9.67, 3.84], [3.06, 2.57, 3.85], [4.38, 6.98, 4.3], [0.26, 0.06, 4.41], [3.16, 11.18, 4.98], [1.77, 4.22, 4.98], [0.35, 8.57, 5.37], [4.39, 1.6, 5.54], [1.71, 12.82, 5.94], [3.08, 5.9, 5.96], [0.35, 3.19, 6.56], [4.51, 10.13, 6.57], [1.7, 7.49, 7.0], [3.05, 0.5, 7.1], [4.44, 4.84, 7.56], [0.38, 11.77, 7.6], [3.11, 9.05, 8.11], [1.72, 2.1, 8.16], [0.33, 6.45, 8.62], [4.42, 13.33, 8.71], [1.78, 10.69, 9.15], [3.07, 3.75, 9.15], [0.36, 1.04, 9.76], [4.43, 8.01, 9.77], [1.66, 5.34, 10.19], [3.08, 12.25, 10.34], [4.49, 2.73, 10.74], [0.44, 9.64, 10.73], [2.98, 6.89, 11.31], [1.66, 13.84, 11.41], [0.34, 4.37, 11.88], [4.51, 11.15, 11.88], [3.09, 1.64, 12.23], [1.71, 8.54, 12.39], [4.31, 5.91, 12.97], [0.27, 12.79, 13.09], [1.86, 3.27, 13.31], [3.59, 9.62, 13.4], [5.29, 7.92, 13.73], [4.31, 0.64, 13.94], [3.2, 4.67, 14.72], [0.56, 2.0, 14.77], [1.31, 12.29, 15.21], [3.06, 10.66, 15.42], [2.38, 0.52, 15.46], [0.39, 7.46, 15.95], [5.09, 3.76, 16.01], [1.42, 5.36, 16.25], [2.14, 8.92, 16.67], [4.96, 11.52, 16.74], [3.92, 7.58, 17.47], [2.91, 0.99, 17.7], [4.6, 2.71, 18.04], [0.89, 10.19, 18.15], [2.48, 5.87, 18.35], [3.83, 12.81, 18.5], [1.01, 1.62, 19.06], [5.07, 8.58, 19.23], [3.66, 4.22, 19.57], [2.36, 11.28, 19.62], [1.07, 6.91, 20.04], [5.17, 13.83, 20.15], [2.3, 2.71, 20.73], [3.68, 9.66, 20.74], [5.1, 5.31, 21.11], [1.04, 12.29, 21.29], [3.74, 1.07, 21.7], [2.36, 7.98, 21.71], [5.09, 10.7, 22.31], [0.94, 3.76, 22.31], [3.75, 6.39, 22.74], [2.39, 13.39, 22.84], [1.01, 9.04, 23.31], [5.07, 2.12, 23.35], [2.34, 4.83, 23.86], [3.73, 11.79, 23.9], [5.12, 7.44, 24.36], [1.02, 0.56, 24.46], [3.66, 3.2, 24.9], [2.37, 10.14, 24.9], [5.08, 12.84, 25.5], [1.01, 5.88, 25.52], [3.78, 8.54, 25.93], [2.37, 1.64, 26.1], [0.95, 11.17, 26.48], [5.0, 4.25, 26.48], [2.46, 7.0, 27.05], [3.79, 0.05, 27.17], [5.11, 9.51, 27.61], [0.93, 2.73, 27.63], [2.35, 12.25, 27.97], [3.73, 5.34, 28.14], [1.14, 7.98, 28.71], [5.2, 1.09, 28.85], [3.62, 10.64, 29.05], [1.86, 4.26, 29.15], [6.31, 11.19, 2.31], [9.99, 3.7, 2.41], [8.41, 8.02, 2.61], [7.03, 1.04, 2.75], [9.88, 12.28, 3.32], [5.81, 5.3, 3.49], [7.24, 9.67, 3.83], [8.5, 2.57, 3.85], [9.82, 6.98, 4.3], [5.7, 0.06, 4.41], [8.61, 11.18, 4.98], [7.21, 4.22, 4.98], [5.79, 8.57, 5.36], [9.83, 1.6, 5.53], [7.16, 12.82, 5.94], [8.53, 5.9, 5.96], [5.8, 3.19, 6.56], [9.95, 10.14, 6.57], [7.14, 7.5, 7.0], [8.49, 0.5, 7.1], [9.88, 4.84, 7.56], [5.83, 11.77, 7.6], [8.55, 9.05, 8.11], [7.16, 2.1, 8.16], [5.77, 6.45, 8.62], [9.86, 13.33, 8.71], [7.23, 10.69, 9.15], [8.52, 3.75, 9.16], [5.81, 1.05, 9.76], [9.88, 8.01, 9.77], [7.11, 5.35, 10.19], [8.52, 12.25, 10.35], [9.94, 2.72, 10.74], [5.89, 9.64, 10.74], [8.43, 6.89, 11.31], [7.11, 13.84, 11.42], [5.78, 4.38, 11.87], [9.96, 11.15, 11.88], [8.53, 1.65, 12.23], [7.16, 8.55, 12.4], [9.76, 5.91, 12.97], [5.68, 12.8, 13.09], [7.28, 3.26, 13.31], [9.04, 9.63, 13.41], [10.73, 7.91, 13.73], [9.7, 0.64, 13.98], [8.63, 4.67, 14.71], [6.02, 2.0, 14.79], [6.77, 12.25, 15.16], [8.56, 10.67, 15.45], [7.76, 0.53, 15.51], [5.84, 7.47, 15.95], [10.51, 3.77, 16.01], [6.86, 5.36, 16.25], [7.6, 8.92, 16.67], [10.44, 11.6, 16.75], [9.36, 7.58, 17.47], [8.34, 0.97, 17.73], [10.02, 2.72, 18.06], [6.36, 10.18, 18.17], [7.92, 5.88, 18.34], [9.3, 12.85, 18.48], [6.45, 1.61, 19.07], [10.51, 8.58, 19.23], [9.09, 4.25, 19.59], [7.84, 11.32, 19.59], [6.51, 6.91, 20.04], [10.62, 13.83, 20.15], [7.73, 2.71, 20.72], [9.12, 9.67, 20.72], [10.54, 5.32, 21.11], [6.5, 12.3, 21.27], [9.17, 1.08, 21.69], [7.8, 7.99, 21.7], [10.53, 10.69, 22.31], [6.38, 3.76, 22.31], [9.19, 6.4, 22.75], [7.83, 13.39, 22.84], [6.45, 9.05, 23.3], [10.51, 2.12, 23.35], [7.78, 4.84, 23.85], [9.17, 11.78, 23.9], [10.56, 7.44, 24.37], [6.47, 0.56, 24.46], [9.11, 3.2, 24.89], [7.81, 10.13, 24.9], [10.52, 12.84, 25.5], [6.46, 5.88, 25.52], [9.22, 8.54, 25.93], [7.82, 1.64, 26.1], [6.39, 11.16, 26.48], [10.45, 4.24, 26.48], [7.91, 7.0, 27.05], [9.24, 0.05, 27.17], [10.55, 9.52, 27.61], [6.37, 2.73, 27.63], [7.8, 12.25, 27.97], [9.18, 5.34, 28.14], [6.58, 7.98, 28.71], [10.65, 1.08, 28.85], [9.06, 10.64, 29.05], [7.3, 4.26, 29.15], [0.06, 0.36, 16.82]], "top_of_the_easiest_route_A": [[5.05, 6.43, 0.22], [0.36, 10.15, 0.28], [4.03, 8.54, 0.52], [3.3, 4.96, 0.94], [0.46, 2.3, 1.01], [1.53, 6.3, 1.74], [2.56, 12.92, 1.99], [0.16, 5.98, 29.47], [1.19, 13.24, 29.72], [2.26, 9.24, 30.45], [4.87, 11.9, 30.52], [4.14, 1.6, 30.94], [2.37, 3.21, 31.18], [3.12, 13.37, 31.24], [10.49, 6.43, 0.22], [5.8, 10.15, 0.28], [9.47, 8.54, 0.52], [8.74, 4.96, 0.94], [5.91, 2.3, 1.01], [6.97, 6.3, 1.74], [8.01, 12.92, 1.99], [5.6, 5.98, 29.47], [6.64, 13.24, 29.72], [7.7, 9.24, 30.45], [10.32, 11.9, 30.52], [9.58, 1.6, 30.94], [7.81, 3.21, 31.18], [8.56, 13.37, 31.24], [0.87, 11.19, 2.31], [4.55, 3.69, 2.41], [2.96, 8.02, 2.61], [1.58, 1.04, 2.75], [4.43, 12.28, 3.32], [0.37, 5.3, 3.49], [1.79, 9.67, 3.83], [3.06, 2.57, 3.84], [4.38, 6.98, 4.3], [0.26, 0.05, 4.41], [3.17, 11.18, 4.98], [1.77, 4.22, 4.98], [0.35, 8.57, 5.36], [4.38, 1.6, 5.53], [1.71, 12.81, 5.94], [3.09, 5.89, 5.96], [0.35, 3.18, 6.56], [4.51, 10.13, 6.56], [1.7, 7.49, 6.99], [3.05, 0.49, 7.09], [4.44, 4.83, 7.57], [0.38, 11.77, 7.6], [3.11, 9.05, 8.1], [1.71, 2.1, 8.16], [0.33, 6.44, 8.61], [4.45, 13.32, 8.68], [1.79, 10.68, 9.13], [3.08, 3.73, 9.17], [0.37, 1.04, 9.76], [4.44, 8.02, 9.76], [1.67, 5.34, 10.17], [3.12, 12.23, 10.3], [4.47, 2.7, 10.78], [0.45, 9.62, 10.72], [2.98, 6.9, 11.28], [1.73, 13.83, 11.33], [0.3, 4.38, 11.82], [4.51, 11.15, 11.88], [3.11, 1.59, 12.33], [1.71, 8.54, 12.4], [4.32, 5.94, 12.93], [0.46, 12.7, 13.0], [1.75, 3.26, 13.32], [3.59, 9.63, 13.41], [5.3, 7.93, 13.73], [4.34, 0.33, 13.94], [3.14, 4.79, 14.72], [0.44, 2.02, 14.83], [1.34, 12.26, 15.2], [3.09, 10.65, 15.45], [2.01, 0.49, 15.71], [0.38, 7.48, 15.96], [5.16, 3.85, 16.07], [1.37, 5.36, 16.3], [2.14, 8.92, 16.69], [4.96, 11.56, 16.76], [3.91, 7.59, 17.48], [2.83, 0.96, 17.82], [4.56, 2.7, 18.05], [0.89, 10.22, 18.14], [2.48, 5.88, 18.37], [3.86, 12.85, 18.49], [0.98, 1.64, 19.13], [5.07, 8.59, 19.23], [3.64, 4.22, 19.59], [2.38, 11.32, 19.59], [1.06, 6.92, 20.05], [5.17, 13.83, 20.17], [2.28, 2.73, 20.76], [3.67, 9.67, 20.72], [5.1, 5.32, 21.11], [1.06, 12.3, 21.28], [3.73, 1.08, 21.7], [2.36, 8.0, 21.71], [5.09, 10.7, 22.31], [0.94, 3.77, 22.34], [3.75, 6.4, 22.75], [2.39, 13.4, 22.85], [1.01, 9.05, 23.31], [5.06, 2.12, 23.36], [2.34, 4.85, 23.87], [3.73, 11.79, 23.9], [5.12, 7.44, 24.36], [1.02, 0.56, 24.46], [3.66, 3.2, 24.9], [2.37, 10.14, 24.9], [5.08, 12.85, 25.5], [1.01, 5.89, 25.53], [3.78, 8.55, 25.93], [2.37, 1.64, 26.1], [0.95, 11.17, 26.48], [5.0, 4.25, 26.49], [2.46, 7.0, 27.06], [3.79, 0.05, 27.17], [5.11, 9.52, 27.61], [0.93, 2.73, 27.63], [2.35, 12.25, 27.97], [3.73, 5.34, 28.14], [1.14, 7.98, 28.72], [5.2, 1.09, 28.85], [3.62, 10.64, 29.05], [1.86, 4.26, 29.15], [6.31, 11.19, 2.31], [9.99, 3.7, 2.41], [8.41, 8.02, 2.61], [7.03, 1.04, 2.75], [9.88, 12.28, 3.32], [5.81, 5.3, 3.49], [7.24, 9.67, 3.83], [8.5, 2.57, 3.85], [9.82, 6.98, 4.29], [5.7, 0.06, 4.41], [8.62, 11.18, 4.97], [7.21, 4.22, 4.98], [5.8, 8.57, 5.36], [9.83, 1.6, 5.53], [7.17, 12.81, 5.92], [8.53, 5.9, 5.96], [5.79, 3.19, 6.56], [9.95, 10.13, 6.56], [7.14, 7.49, 7.0], [8.49, 0.5, 7.1], [9.88, 4.84, 7.55], [5.85, 11.76, 7.58], [8.55, 9.05, 8.11], [7.15, 2.1, 8.15], [5.77, 6.45, 8.62], [9.86, 13.33, 8.71], [7.24, 10.7, 9.15], [8.51, 3.75, 9.14], [5.79, 1.04, 9.75], [9.88, 8.0, 9.76], [7.1, 5.34, 10.18], [8.53, 12.26, 10.37], [9.91, 2.72, 10.71], [5.89, 9.65, 10.74], [8.43, 6.89, 11.3], [7.1, 13.84, 11.45], [5.77, 4.37, 11.86], [9.99, 11.14, 11.87], [8.51, 1.65, 12.21], [7.17, 8.56, 12.4], [9.75, 5.91, 12.96], [5.66, 12.81, 13.11], [7.24, 3.26, 13.31], [9.05, 9.64, 13.41], [10.74, 7.91, 13.73], [9.64, 0.64, 13.96], [8.63, 4.66, 14.7], [6.02, 1.94, 14.79], [6.69, 12.22, 15.19], [8.53, 10.69, 15.43], [7.78, 0.49, 15.53], [5.83, 7.48, 15.95], [10.47, 3.79, 16.05], [6.95, 5.43, 16.26], [7.59, 8.94, 16.67], [10.42, 11.62, 16.72], [9.36, 7.62, 17.48], [8.33, 0.97, 17.74], [10.01, 2.7, 18.07], [6.34, 10.19, 18.16], [7.96, 5.9, 18.38], [9.3, 12.83, 18.5], [6.45, 1.61, 19.05], [10.52, 8.61, 19.23], [9.1, 4.23, 19.6], [7.83, 11.31, 19.6], [6.51, 6.91, 20.05], [10.62, 13.84, 20.16], [7.71, 2.71, 20.72], [9.12, 9.67, 20.74], [10.54, 5.32, 21.12], [6.5, 12.29, 21.28], [9.16, 1.08, 21.69], [7.8, 7.99, 21.71], [10.54, 10.7, 22.31], [6.38, 3.76, 22.32], [9.19, 6.4, 22.76], [7.84, 13.39, 22.85], [6.45, 9.05, 23.31], [10.5, 2.12, 23.35], [7.78, 4.84, 23.86], [9.17, 11.79, 23.9], [10.56, 7.45, 24.37], [6.47, 0.56, 24.47], [9.1, 3.2, 24.9], [7.81, 10.14, 24.9], [10.52, 12.85, 25.51], [6.45, 5.88, 25.52], [9.22, 8.55, 25.93], [7.82, 1.64, 26.1], [6.4, 11.17, 26.48], [10.45, 4.25, 26.48], [7.91, 7.0, 27.05], [9.23, 0.05, 27.17], [10.55, 9.52, 27.62], [6.37, 2.73, 27.63], [7.8, 12.25, 27.97], [9.18, 5.34, 28.14], [6.58, 7.98, 28.71], [10.65, 1.09, 28.85], [9.06, 10.64, 29.05], [7.3, 4.26, 29.15], [3.46, 2.3, 15.08]]}, "notes_on_the_results": {"doubts": ["For Al as an interstitial, or on a site beside an interstitial Si atom, in the perfect crystal: the final single point at its highest point in any direction is magnetic, which lowers it by 0.11 eV in r²SCAN, and it wasn't relaxed in that state."]}, "run_times": ["search for forms and paths on the learned potential PET-MAD (233 atoms): 6,093 s on 16 vCPUs (AMD EPYC).", "r²SCAN relaxations of forms, paths and saddles in the DFT code, 126 runs (217 to 233 atoms): 55 to 16,202 s each on 8 vCPUs (AMD EPYC, Intel Xeon).", "search for forms and paths on the learned potential PET-MAD, 15 runs (217 to 233 atoms): 56 to 2,706 s each on 8 vCPUs (AMD EPYC, Intel Xeon).", "r²SCAN single point, with a search for lower electronic states, in the DFT code, 12 runs (216 to 233 atoms): 214 to 3,053 s each on 8 vCPUs (AMD EPYC, Intel Xeon).", "HSE06 stresses of the perfect crystal, for its lattice, in the DFT code (2 atoms): 7 s on 16 vCPUs (AMD EPYC).", "HSE06 single point, with a search for lower electronic states, in the DFT code, 3 runs (233 atoms): 824 to 1,096 s each on 32 vCPUs (AMD EPYC, AMD EPYC 9755).", "r²SCAN electronic permittivity of the perfect crystal (2 atoms): 3 s on 16 vCPUs (AMD EPYC).", "DD-PBE0 stresses of the perfect crystal, for its lattice, in the DFT code (2 atoms): 12 s on 16 vCPUs (AMD EPYC).", "DD-PBE0 single point, with a search for lower electronic states, in the DFT code, 3 runs (233 atoms): 1,273 to 2,010 s each on 32 vCPUs (Intel Xeon).", "PBEsol stresses of the perfect crystal, for its lattice, in the DFT code (2 atoms): 3 s on 16 vCPUs (AMD EPYC).", "PBEsol single point, with a search for lower electronic states, in the DFT code, 7 runs (216 to 233 atoms): 182 to 1,120 s each on 8 vCPUs (AMD EPYC, Intel Xeon).", "HSE06 single point, with a search for lower electronic states, in the DFT code, 2 runs (216 to 232 atoms): 27 to 30 s each on one H100.", "DD-PBE0 single point, with a search for lower electronic states, in the DFT code, 3 runs (216 to 232 atoms): 28 to 45 s each on one H200.", "r²SCAN band edges of the perfect crystal (2 atoms): 3 s on 16 vCPUs (AMD EPYC).", "HSE06 band edges of the perfect crystal (2 atoms): 5 s on 16 vCPUs (AMD EPYC).", "DD-PBE0 band edges of the perfect crystal (2 atoms): 5 s on 16 vCPUs (AMD EPYC).", "PBEsol band edges of the perfect crystal (2 atoms): 3 s on 16 vCPUs (AMD EPYC).", "HSE06 single point, with a search for lower electronic states, in the DFT code, 2 runs (217 atoms): 24 to 36 s each on one H200.", "DD-PBE0 single point, with a search for lower electronic states, in the DFT code (217 atoms): 24 s on one H100."]}